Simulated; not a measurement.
{"solid": "PtI2", "about": "A crystal that was tested as a rival to conductors in their atomic layer deposition. It may be unstable, or no solid at these temperatures. It was relaxed from a database's structure, with no shaking. No other forms were searched, so this needn't be the lowest or the usual one.", "method": "Plane-wave PAW DFT, with no Hubbard U or spin–orbit coupling. rev-vdW-DF2 made the structures, and the other functionals are single points on those. Each energy had a search for lower electronic states, and is extrapolated to no smearing. optB88-vdW is close kin to rev-vdW-DF2, so their agreement shows little, and RPBE has no dispersion, which leaves layered and molecular crystals strained or unbound. Every functional's thermal terms come from rev-vdW-DF2's harmonic phonons (by phonopy), at a fixed volume, with no electronic, magnetic or configurational entropy. Melting, sublimation and other changes of phase are ignored.", "lab_check": "This sort of solid hasn't been checked against measurements here.", "formation_in_eV_an_atom": {"from": "solid Pt and I₂ as an ideal gas at 1 bar", "static_energy": {"rev-vdW-DF2": -0.38, "r²SCAN+rVV10": -0.44, "optB88-vdW": -0.443, "RPBE": -0.149}, "agreement_on_that": "The methods agree on the sign, and range over 0.29 eV an atom, or 83% of their mean.", "enthalpy_at_298_K": {"rev-vdW-DF2": -0.367, "r²SCAN+rVV10": -0.426, "optB88-vdW": -0.43, "RPBE": -0.135}, "free_energy_at_200_°C": {"rev-vdW-DF2": -0.107, "r²SCAN+rVV10": -0.166, "optB88-vdW": -0.17, "RPBE": 0.124}, "free_energy_at_300_°C": {"rev-vdW-DF2": -0.054, "r²SCAN+rVV10": -0.113, "optB88-vdW": -0.117, "RPBE": 0.177}, "free_energy_at_400_°C": {"rev-vdW-DF2": -0.002, "r²SCAN+rVV10": -0.061, "optB88-vdW": -0.065, "RPBE": 0.229}}, "in_rev-vdW-DF2": {"space_group": "P2_1/c (14)", "volume_in_Å³_an_atom": 32.81, "shortest_distances_in_Å": {"I–Pt": 2.619}, "structure": {"cell": {"a_Å": 6.718, "b_Å": 8.687, "c_Å": 6.934, "alpha": 90.0, "beta": 103.319, "gamma": 90.0}, "fractional_positions": "Pt 0.7618 0.8728 0.0023; Pt 0.2382 0.3728 0.4977; Pt 0.2382 0.1272 0.9977; Pt 0.7618 0.6272 0.5023; I 0.5380 0.6671 0.7645; I 0.4620 0.1671 0.7355; I 0.4620 0.3329 0.2355; I 0.5380 0.8329 0.2645; I 0.0154 0.5851 0.2712; I 0.9846 0.0851 0.2288; I 0.9846 0.4149 0.7288; I 0.0154 0.9149 0.7712"}, "phonons": {"atoms_in_the_supercell": 24, "highest_in_cm⁻¹_with_no_LO–TO_splitting": 191, "zero_point_energy_in_eV_an_atom": 0.019, "entropy_at_298_K_in_J/K_a_mole_of_formula_units": 142.7}}, "Kohn–Sham_gap_in_eV_on_the_k-mesh,_which_can_miss_the_band_edges_or_a_crossing": {"rev-vdW-DF2": 1.11, "r²SCAN+rVV10": 1.33, "optB88-vdW": 1.13, "RPBE": 1.17}, "run_times": ["rev-vdW-DF2 relaxation of a crystal (12 atoms): 17 s on 16 vCPUs (AMD EPYC).", "rev-vdW-DF2 single point, with a search for lower electronic states (12 atoms): 12 s on 16 vCPUs (AMD EPYC).", "r²SCAN+rVV10 single point, with a search for lower electronic states (12 atoms): 25 s on 16 vCPUs (AMD EPYC).", "optB88-vdW single point, with a search for lower electronic states (12 atoms): 25 s on 16 vCPUs (AMD EPYC).", "RPBE single point, with a search for lower electronic states (12 atoms): 11 s on 16 vCPUs (AMD EPYC).", "rev-vdW-DF2 forces for phonopy's finite displacements, in the DFT code (24 atoms): 112 s on 16 vCPUs (AMD EPYC)."]}